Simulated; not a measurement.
{"material": "amorphous Al₆₂Mg₁₇La₁₅Si₆ oxide", "family": "silicate, aluminate and oxynitride glasses", "design": {"Al": 62, "Mg": 17, "Sr": 0, "La": 15, "Y": 0, "Sc": 0, "Ta": 0, "Ti": 0, "nitrogen": 0}, "nominal_atomic_percent": {"Al": 25.36, "Mg": 6.95, "La": 6.13, "Si": 2.45, "O": 59.1}, "method": "One small cell of this glass, which a learned potential quenched from the melt. r²SCAN in the DFT code relaxed the atoms without spin, in a cell whose volume the potential had set, and HSE06 was run on the result. A gap lies between a cell's highest filled and lowest empty levels at Γ, so tail and defect states count. The formation energy is from the elements' crystals and O₂ and N₂ molecules, with no correction. The quench is many orders of magnitude faster than any real melt's, and the glass has no hydrogen or pores, so a deposited film may be denser or lighter. This composition may crystallise or unmix when it is really melted.", "check_against_measurements": "None of these values has been checked against measurements.", "atoms_in_the_cell": {"Al": 21, "La": 5, "Mg": 6, "O": 49, "Si": 2}, "shows_crystalline_order": false, "formation_energy_ev_per_atom": -3.178, "r2scan_gap_ev": 3.825, "hse06_gap_ev": 4.834, "relaxation": {"converged": true, "steps": 7, "energy_change_ev": -0.081, "largest_force_left_ev_per_angstrom": 0.046}, "structure_from_the_learned_potential": {"cubic_cell_side_angstrom": 10.185, "positions_angstrom": {"Al": [[8.973, 8.145, 9.841], [0.248, 3.31, 3.353], [9.48, 5.401, 8.211], [5.602, 5.035, 6.156], [4.902, 6.938, 2.789], [3.192, 8.957, 0.991], [3.316, 3.111, 6.99], [5.33, 1.036, 8.011], [3.367, 1.196, 10.151], [6.354, 8.47, 1.365], [7.088, 0.927, 2.932], [8.418, 4.839, 5.16], [7.265, 3.301, 7.747], [3.843, 7.563, 5.551], [6.422, 2.576, 0.361], [2.797, 1.389, 3.023], [3.038, 4.409, 2.298], [7.094, 0.798, 5.543], [1.913, 3.965, 9.619], [5.006, 9.854, 4.113], [3.803, 8.773, 8.241]], "La": [[0.183, 7.17, 5.137], [9.665, 1.806, 0.173], [8.322, 5.376, 1.621], [4.883, 5.549, 9.701], [7.088, 8.063, 7.207]], "Mg": [[5.249, 3.388, 3.962], [2.546, 0.428, 6.092], [10.128, 0.343, 4.184], [2.522, 4.547, 4.944], [2.363, 6.151, 7.557], [0.04, 2.92, 6.64]], "O": [[2.534, 6.389, 5.553], [3.194, 8.818, 6.604], [6.535, 1.862, 6.965], [5.399, 9.499, 8.209], [3.077, 9.712, 9.543], [9.664, 7.271, 1.108], [7.324, 8.668, 10.168], [0.514, 6.191, 7.278], [1.882, 8.14, 1.673], [3.409, 0.437, 4.344], [8.306, 6.491, 6.022], [4.596, 7.888, 1.188], [4.343, 8.113, 3.962], [7.384, 1.633, 1.431], [8.254, 10.086, 6.611], [4.26, 3.948, 5.723], [4.236, 5.394, 3.121], [9.57, 3.421, 1.842], [9.97, 9.65, 0.759], [6.022, 9.557, 5.519], [9.516, 3.389, 4.857], [6.108, 4.183, 0.952], [9.176, 5.679, 3.744], [1.06, 1.665, 3.251], [0.608, 9.937, 6.016], [3.309, 0.453, 1.601], [2.026, 2.268, 10.018], [1.589, 4.468, 3.28], [2.872, 4.816, 0.632], [0.243, 4.278, 9.252], [5.999, 4.524, 7.801], [6.086, 9.69, 2.602], [8.684, 4.136, 7.12], [5.037, 1.754, 9.698], [5.217, 6.723, 6.273], [8.43, 6.492, 9.117], [9.606, 8.888, 8.328], [1.866, 2.961, 6.059], [0.007, 8.785, 3.35], [6.593, 6.956, 2.277], [10.022, 1.403, 7.916], [7.655, 2.733, 9.315], [3.705, 2.86, 2.792], [8.292, 0.788, 4.166], [3.74, 1.474, 7.395], [6.712, 4.421, 4.944], [3.014, 4.332, 8.243], [5.926, 1.535, 4.151], [3.572, 7.124, 8.71]], "Si": [[0.329, 8.499, 1.79], [9.732, 10.128, 7.278]]}}, "structure_relaxed_by_dft": {"cubic_cell_side_angstrom": 10.185, "positions_angstrom": {"Al": [[9.0, 8.136, 9.819], [0.237, 3.326, 3.365], [9.492, 5.376, 8.197], [5.592, 5.036, 6.178], [4.909, 6.968, 2.783], [3.187, 8.968, 0.98], [3.314, 3.11, 7.013], [5.342, 1.025, 8.012], [3.36, 1.202, 10.139], [6.378, 8.478, 1.351], [7.087, 0.939, 2.936], [8.402, 4.836, 5.166], [7.255, 3.308, 7.764], [3.863, 7.57, 5.554], [6.437, 2.562, 0.372], [2.785, 1.404, 3.023], [2.998, 4.447, 2.335], [7.096, 0.78, 5.543], [1.891, 3.96, 9.632], [5.007, 9.873, 4.115], [3.815, 8.779, 8.245]], "La": [[0.183, 7.138, 5.076], [9.664, 1.803, 0.178], [8.35, 5.366, 1.59], [4.848, 5.525, 9.78], [7.12, 8.034, 7.223]], "Mg": [[5.235, 3.395, 3.964], [2.543, 0.445, 6.093], [10.13, 0.338, 4.171], [2.494, 4.548, 4.998], [2.368, 6.167, 7.557], [0.03, 2.925, 6.654]], "O": [[2.556, 6.402, 5.566], [3.218, 8.836, 6.604], [6.559, 1.853, 6.98], [5.41, 9.497, 8.246], [3.058, 9.718, 9.534], [9.686, 7.269, 1.084], [7.354, 8.666, 10.154], [0.536, 6.039, 7.187], [1.888, 8.131, 1.656], [3.403, 0.457, 4.341], [8.314, 6.488, 6.015], [4.604, 7.921, 1.173], [4.344, 8.137, 3.961], [7.406, 1.597, 1.417], [8.264, 10.048, 6.589], [4.243, 3.959, 5.742], [4.232, 5.424, 3.101], [9.575, 3.417, 1.848], [9.99, 9.659, 0.724], [5.999, 9.574, 5.533], [9.514, 3.392, 4.875], [6.108, 4.159, 0.972], [9.144, 5.654, 3.721], [1.055, 1.685, 3.257], [0.614, 9.959, 6.004], [3.308, 0.465, 1.598], [2.012, 2.266, 10.031], [1.564, 4.507, 3.336], [2.822, 4.822, 0.66], [0.22, 4.258, 9.273], [5.986, 4.532, 7.828], [6.1, 9.688, 2.607], [8.66, 4.131, 7.128], [5.041, 1.757, 9.7], [5.239, 6.731, 6.263], [8.464, 6.498, 9.074], [9.642, 8.856, 8.288], [1.865, 2.935, 6.087], [10.184, 8.793, 3.312], [6.585, 6.945, 2.235], [9.997, 1.392, 7.909], [7.666, 2.749, 9.331], [3.674, 2.891, 2.801], [8.292, 0.802, 4.167], [3.749, 1.472, 7.404], [6.693, 4.417, 4.953], [3.005, 4.334, 8.265], [5.918, 1.54, 4.142], [3.593, 7.127, 8.71]], "Si": [[0.33, 8.509, 1.759], [9.738, 10.12, 7.266]]}}, "run_times": ["a learned potential's quench at 7 K/ps in LAMMPS, 4 melts to a run, 4 runs (399 to 401 atoms): 4,448 to 5,209 s each on 4 vCPUs (AMD EPYC).", "a learned potential's quench of 6 small cells in LAMMPS (83 atoms): 197 s on 4 vCPUs (AMD EPYC).", "r²SCAN relaxation, 6 runs (81 to 83 atoms): 19 to 44 s each on 16 vCPUs (AMD EPYC, Intel Xeon).", "r²SCAN single point, 6 runs (81 to 83 atoms): 6 to 12 s each on 16 vCPUs (AMD EPYC, Intel Xeon).", "HSE06 single point, 6 runs (81 to 83 atoms): 13 to 32 s each on 16 vCPUs (AMD EPYC, Intel Xeon)."]}